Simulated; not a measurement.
{"material": "P6₃/mmc RhTe(10-10) on Pbam Pb₃O₄(100)", "family": "metals on semiconductors and insulators", "design": {"substrate": "Pb3O4", "film": "RhTe", "fit": 1}, "method": "One abrupt interface between two stoichiometric slabs in vacuum, at 0 K, with the film strained to the substrate. Indices are on the axes of each space group's standard setting. Each crystal was relaxed beforehand in r²SCAN+rVV10 in VASP. The learned potential PET-MAD ranked its faces and endings, and with D3 chose the arrangement, and but for magnetic metals and some other magnets set the film's thinning and inner displacements and each slab's far face, which DFT holds as they are. r²SCAN+rVV10 in our DFT code (PAW, 480 eV, dipole correction) relaxed up to 6 Å on each side of the interface, and the same atoms of each slab alone, for up to three pairs of endings. The values are those of the pair with the highest work of separation less the cost of its two cuts, which is the potential's less what the bare slabs gain in DFT. Band edges are those of the unstrained bulk crystals in HSE06, plus any spin–orbit shift from r²SCAN in VASP, lined up by the atoms' potentials in each slab's middle, and followed to the interface along any field there.", "check_against_measurements": {"summary": "The barriers were compared with published measurements on 249 pairs, whatever face was measured and with a pair's two barriers related by its measured gap, and were 0.45 eV off for electrons and 0.53 for holes (root mean square), with the largest misses on wide gaps. Their differences between two substrates under one metal beat predicting none, though for electrons only narrowly without the gaps of over 5 eV, but those between two metals on one substrate didn't: they were 0.44 eV off against 0.38, though 70% of those measured at 0.2 eV or more had the right sign. The works were compared with those of 62 pairs, mostly from liquid drops on ceramics or glass and then raised by 28% (the median by which the solid metals' calculated surface energies exceed their liquids' measured surface tensions), and were 0.76 J/m² too high on average, most of all on nitrides, SiC and diamond, and their differences were worse than predicting none (1.04 against 0.54 J/m²). The dipole is unchecked. Where two metals' barriers were calculated to differ by 0.65 eV or more, the measured difference was typically a third of that, so a ranking of metals is the calculation's, and may not hold in real contacts. The 25 electron barriers that were calculated at 0.6 eV or less, with 1.5 eV or more for holes, were 0.5 eV too low on average. About a fifth of the library was added after this comparison: most of its magnets, ordered alloys and semimetals, every crystal of over 24 atoms, and those with Pr, Nd or a noble gas. Eleven electron barriers with those metals, seven of them Cr's, were then 0.77 eV off, or 0.43 without Cr on BN, which was 2.2 eV too low. Three more were stopped unfinished.", "properties": {"electron barrier": {"bar": "missed, with an error in a change of substrate of 0.63 eV, against a bar of 0.40 and 1.31 for predicting no change", "least_change_taken_as_resolved": "0.65 eV"}, "hole barrier": {"bar": "missed, with an error in a change of substrate of 0.80 eV, against a bar of 0.40 and 1.71 for predicting no change", "least_change_taken_as_resolved": "0.8 eV"}}, "failed": {"a barrier's change between two metals on one substrate": "an error of 0.44 eV, against a bar of 0.40 and 0.38 for predicting no change", "work of separation": "an error in a change of 1.04 J/m², against a bar of 0.45 and 0.54 for predicting no change"}}, "known_limit": "Against measurements of liquid metals on crystals with a gap, this method's works of separation did worse than predicting no change. They are those of ideal, clean faces, and can be many times the measured ones, above all on diamond, SiC and nitrides.", "warnings": ["Nothing tests how far the two crystals would react in time, or whether this interface could be grown. Other faces, endings or oxygen contents can give very different values."], "caution": "Some of these results are doubtful; see the notes after them.", "substrate": {"formula": "Pb3O4", "space_group": "Pbam", "lattice_lengths_A": [6.808, 9.883, 3.439], "face": "(100)", "cells_in_the_ending": 1, "outer_planes_before_relaxing": "O₂, Pb₃ at 1.1 Å, O₂ at 2.2 Å", "on_the_relaxed_bare_face": "each element's outermost atom lies at a depth of 0.0 Å for O and 0.9 Å for Pb", "hse06_gap_eV": 1.74, "r2scan_rvv10_gap_without_spin_orbit_coupling_eV": 1.23, "spin_orbit_coupling_included": true, "bare_ionisation_energy_eV": 6.44, "bare_electron_affinity_eV": 4.7}, "film": {"formula": "RhTe", "space_group": "P6_3/mmc", "lattice_lengths_A": [4.006, 4.006, 5.693], "face": "(10-10)", "cells_in_the_ending": 1, "outer_planes_before_relaxing": "Te, Rh₂ at 1.2 Å, Te at 2.3 Å", "on_the_relaxed_bare_face": "each element's outermost atom lies at a depth of 0.0 Å for Te and 1.2 Å for Rh", "note": "The lattice lengths are the unstrained crystal's, and the bare levels the strained film's.", "bare_work_function_eV": 4.79}, "fit": "3 cells of RhTe(10-10) on 2 of Pb₃O₄(100), with [1-21-3] along [001], in 68.0 Å² and 146 atoms; the film is strained by +0.6% and −1.2% in the plane and +0.5% along its normal", "values": {"electron_barrier_eV": 0.16, "hole_barrier_eV": 1.58, "work_of_separation_J_per_m2": 0.34, "shortest_distance_across_A": 2.77, "interface_dipole_eV": -0.07}, "standard_errors": {"electron_barrier_eV": 0.2, "hole_barrier_eV": 0.2, "interface_dipole_eV": 0.2}, "definitions": {"electron_barrier_eV": "The substrate's conduction edge less the Fermi level.", "hole_barrier_eV": "The Fermi level less the substrate's valence edge.", "work_of_separation_J_per_m2": "The energy to part the interface into two relaxed slabs, with the film still strained.", "shortest_distance_across_A": "The shortest distance between an atom of the substrate and one of the film.", "interface_dipole_eV": "How far joining raises the film's levels against the substrate's, from where a common vacuum level puts them.", "standard_errors": "Rough allowances for tied endings, a field in a slab, charge in r²SCAN's bands or a semimetal's gap on the k-mesh. They aren't statistical, and leave out the method's own error."}, "search": ["the learned potential PET-MAD, with D3's dispersion, relaxed 32 placings, and has a work of separation of 0.39 J/m² for this one", "Pb₃O₄ ends, before relaxing and in one cell of its face, in O₂, Pb₃ at 1.1 Å, O₂ at 2.2 Å", "RhTe ends, before relaxing and in one cell of its face, in Te, Rh₂ at 1.2 Å, Te at 2.3 Å"], "other_endings": [], "bonding": "shortest distance across 2.77 Å (Te–O, the film's atom first); contacts within 1.17 times their covalent radii and 0.7 Å of both atoms' shortest: none", "structure": {"cell_A": [[6.878, 0.0, 0.0], [0.0, 9.883, 0.0], [0.0, 0.0, 50.4]], "symbols": "O O Pb Pb Pb O O O O Pb Pb Pb O O O O Pb Pb Pb O O O O Pb Pb Pb O O O O Pb Pb Pb O O O O Pb Pb Pb O O O O Pb Pb Pb O O O O Pb Pb Pb O O O O Pb Pb Pb O O O O Pb Pb Pb O O O O Pb Pb Pb O O O O Pb Pb Pb O O O O Pb Pb Pb O O O O Pb Pb Pb O O Te Rh Rh Te Te Rh Rh Te Te Rh Rh Te Te Rh Rh Te Te Rh Rh Te Te Rh Rh Te Te Rh Rh Te Te Rh Rh Te Te Rh Rh Te Te Rh Rh Te Te Rh Rh Te Te Rh Rh Te", "substrate_atoms": 98, "positions_from_the_learned_potential_A": [[1.72, 1.01, 6.57], [0.0, 8.01, 6.6], [1.72, 3.1, 7.62], [0.0, 0.05, 7.49], [1.72, 6.94, 7.58], [0.0, 1.98, 8.62], [1.72, 8.99, 8.66], [1.72, 4.05, 9.86], [6.88, 6.85, 9.95], [1.72, 1.83, 10.95], [0.0, 4.95, 10.98], [1.72, 8.05, 10.98], [0.0, 3.03, 11.98], [1.72, 5.83, 12.08], [1.72, 0.89, 13.27], [0.0, 7.97, 13.36], [1.72, 3.09, 14.32], [0.0, 0.0, 14.37], [1.72, 6.79, 14.43], [0.0, 1.91, 15.38], [1.72, 8.99, 15.48], [1.72, 4.05, 16.67], [0.0, 6.85, 16.77], [1.72, 1.85, 17.73], [0.0, 4.94, 17.78], [1.72, 8.04, 17.83], [0.0, 3.03, 18.79], [1.72, 5.83, 18.89], [1.72, 0.89, 20.07], [0.0, 7.97, 20.17], [1.72, 3.09, 21.13], [0.0, 0.0, 21.18], [1.72, 6.79, 21.24], [0.0, 1.91, 22.19], [1.72, 8.99, 22.29], [1.72, 4.05, 23.48], [0.0, 6.85, 23.58], [1.73, 1.82, 24.46], [0.01, 4.93, 24.59], [1.72, 8.05, 24.55], [6.87, 3.0, 25.6], [1.72, 5.82, 25.73], [1.75, 0.87, 26.79], [6.8, 7.92, 26.95], [1.72, 3.0, 27.82], [0.03, 9.86, 27.88], [1.69, 6.78, 28.01], [6.86, 1.87, 28.81], [1.67, 8.93, 28.99], [5.16, 1.01, 6.57], [3.44, 8.01, 6.6], [5.16, 3.1, 7.62], [3.44, 0.05, 7.49], [5.16, 6.94, 7.58], [3.44, 1.98, 8.62], [5.16, 8.99, 8.66], [5.16, 4.05, 9.86], [3.44, 6.85, 9.95], [5.16, 1.83, 10.95], [3.44, 4.95, 10.98], [5.16, 8.05, 10.98], [3.44, 3.03, 11.98], [5.16, 5.83, 12.08], [5.16, 0.89, 13.27], [3.44, 7.97, 13.36], [5.16, 3.09, 14.32], [3.44, 0.0, 14.37], [5.16, 6.79, 14.43], [3.44, 1.91, 15.38], [5.16, 8.99, 15.48], [5.16, 4.05, 16.67], [3.44, 6.85, 16.77], [5.16, 1.85, 17.73], [3.44, 4.94, 17.78], [5.16, 8.04, 17.83], [3.44, 3.03, 18.79], [5.16, 5.83, 18.89], [5.16, 0.89, 20.07], [3.44, 7.97, 20.17], [5.16, 3.09, 21.13], [3.44, 0.0, 21.18], [5.16, 6.79, 21.24], [3.44, 1.91, 22.19], [5.16, 8.99, 22.29], [5.16, 4.05, 23.48], [3.44, 6.85, 23.58], [5.16, 1.85, 24.45], [3.43, 4.93, 24.59], [5.16, 8.09, 24.53], [3.45, 3.01, 25.6], [5.15, 5.78, 25.75], [5.1, 0.8, 26.85], [3.51, 7.87, 27.12], [5.12, 2.94, 27.85], [3.39, 9.85, 28.03], [5.19, 6.61, 27.87], [3.41, 1.9, 28.91], [5.22, 9.16, 29.28], [4.3, 3.08, 43.83], [4.35, 5.53, 42.58], [6.56, 3.92, 42.58], [2.01, 4.72, 41.62], [5.45, 4.73, 40.35], [5.45, 7.2, 39.26], [0.87, 5.55, 39.26], [0.87, 3.08, 38.08], [4.3, 3.08, 36.92], [4.31, 5.55, 35.75], [6.6, 3.91, 35.75], [2.02, 4.72, 34.66], [5.48, 4.71, 33.4], [3.13, 3.93, 32.43], [5.48, 2.26, 32.35], [0.87, 3.14, 31.2], [6.6, 6.37, 43.83], [6.64, 8.82, 42.58], [1.97, 7.22, 42.58], [4.3, 8.02, 41.62], [0.87, 8.02, 40.35], [0.86, 0.61, 39.26], [3.16, 8.85, 39.26], [3.16, 6.37, 38.08], [6.6, 6.38, 36.92], [6.6, 8.85, 35.75], [2.01, 7.2, 35.76], [4.3, 8.03, 34.65], [0.86, 8.04, 33.41], [5.42, 7.19, 32.41], [0.92, 5.54, 32.43], [3.18, 6.34, 31.19], [2.01, 9.67, 43.83], [2.05, 2.23, 42.58], [4.26, 0.63, 42.58], [6.6, 1.43, 41.62], [3.16, 1.43, 40.35], [3.16, 3.9, 39.26], [5.45, 2.26, 39.26], [5.45, 9.67, 38.08], [2.01, 9.67, 36.92], [2.01, 2.25, 35.74], [4.3, 0.61, 35.74], [6.59, 1.44, 34.6], [3.14, 1.43, 33.38], [0.84, 0.64, 32.35], [3.17, 8.81, 32.39], [5.42, 9.6, 31.26]], "relaxed_positions_A": [[1.72, 1.01, 6.57], [0.0, 8.01, 6.6], [1.72, 3.1, 7.62], [0.0, 0.05, 7.49], [1.72, 6.94, 7.58], [0.0, 1.98, 8.62], [1.72, 8.99, 8.66], [1.72, 4.05, 9.86], [6.88, 6.85, 9.95], [1.72, 1.83, 10.95], [0.0, 4.95, 10.98], [1.72, 8.05, 10.98], [0.0, 3.03, 11.98], [1.72, 5.83, 12.08], [1.72, 0.89, 13.27], [0.0, 7.97, 13.36], [1.72, 3.09, 14.32], [0.0, 0.0, 14.37], [1.72, 6.79, 14.43], [0.0, 1.91, 15.38], [1.72, 8.99, 15.48], [1.72, 4.05, 16.67], [0.0, 6.85, 16.77], [1.72, 1.85, 17.73], [0.0, 4.94, 17.78], [1.72, 8.04, 17.83], [0.0, 3.03, 18.79], [1.72, 5.83, 18.89], [1.72, 0.89, 20.07], [0.0, 7.97, 20.17], [1.72, 3.09, 21.13], [0.0, 0.0, 21.18], [1.72, 6.79, 21.24], [0.0, 1.91, 22.19], [1.72, 8.99, 22.29], [1.72, 4.05, 23.48], [0.0, 6.85, 23.58], [1.71, 1.83, 24.5], [-0.0, 4.93, 24.58], [1.72, 8.02, 24.64], [6.87, 3.01, 25.59], [1.71, 5.81, 25.69], [1.69, 0.83, 26.8], [6.83, 7.84, 26.88], [1.67, 2.9, 27.9], [-0.05, 9.77, 27.91], [1.65, 6.74, 28.0], [6.82, 1.78, 28.86], [1.63, 8.86, 28.96], [5.16, 1.01, 6.57], [3.44, 8.01, 6.6], [5.16, 3.1, 7.62], [3.44, 0.05, 7.49], [5.16, 6.94, 7.58], [3.44, 1.98, 8.62], [5.16, 8.99, 8.66], [5.16, 4.05, 9.86], [3.44, 6.85, 9.95], [5.16, 1.83, 10.95], [3.44, 4.95, 10.98], [5.16, 8.05, 10.98], [3.44, 3.03, 11.98], [5.16, 5.83, 12.08], [5.16, 0.89, 13.27], [3.44, 7.97, 13.36], [5.16, 3.09, 14.32], [3.44, 0.0, 14.37], [5.16, 6.79, 14.43], [3.44, 1.91, 15.38], [5.16, 8.99, 15.48], [5.16, 4.05, 16.67], [3.44, 6.85, 16.77], [5.16, 1.85, 17.73], [3.44, 4.94, 17.78], [5.16, 8.04, 17.83], [3.44, 3.03, 18.79], [5.16, 5.83, 18.89], [5.16, 0.89, 20.07], [3.44, 7.97, 20.17], [5.16, 3.09, 21.13], [3.44, 0.0, 21.18], [5.16, 6.79, 21.24], [3.44, 1.91, 22.19], [5.16, 8.99, 22.29], [5.16, 4.05, 23.48], [3.44, 6.85, 23.58], [5.15, 1.83, 24.52], [3.43, 4.93, 24.58], [5.16, 8.03, 24.61], [3.43, 3.02, 25.59], [5.15, 5.81, 25.69], [5.09, 0.85, 26.82], [3.37, 7.81, 26.96], [5.08, 2.88, 27.94], [3.36, 9.76, 27.99], [5.11, 6.7, 27.95], [3.37, 1.78, 28.92], [5.11, 8.83, 28.91], [4.4, 3.24, 43.98], [4.44, 5.69, 42.74], [6.65, 4.09, 42.74], [2.1, 4.89, 41.77], [5.54, 4.89, 40.51], [5.54, 7.36, 39.41], [0.96, 5.71, 39.41], [0.96, 3.24, 38.23], [4.4, 3.24, 37.08], [4.42, 5.74, 35.93], [6.68, 4.06, 35.93], [2.11, 4.89, 34.8], [5.56, 4.92, 33.57], [3.25, 4.1, 32.59], [5.58, 2.43, 32.64], [0.97, 3.29, 31.39], [6.69, 6.53, 43.98], [6.73, 8.98, 42.74], [2.06, 7.38, 42.74], [4.4, 8.18, 41.77], [0.96, 8.18, 40.51], [0.96, 0.77, 39.41], [3.25, 9.01, 39.41], [3.25, 6.54, 38.23], [6.69, 6.54, 37.08], [6.71, 9.02, 35.93], [2.09, 7.34, 35.93], [4.39, 8.19, 34.82], [0.96, 8.21, 33.56], [5.54, 7.41, 32.61], [0.99, 5.72, 32.59], [3.28, 6.54, 31.35], [2.1, 9.83, 43.98], [2.15, 2.39, 42.74], [4.36, 0.79, 42.74], [6.69, 1.59, 41.77], [3.25, 1.6, 40.51], [3.25, 4.07, 39.41], [5.55, 2.42, 39.41], [5.54, 9.83, 38.23], [2.1, 9.83, 37.08], [2.12, 2.44, 35.93], [4.38, 0.76, 35.94], [6.69, 1.6, 34.83], [3.28, 1.6, 33.57], [0.94, 0.82, 32.63], [3.29, 9.0, 32.6], [5.55, 9.87, 31.44]], "largest_force_eV_per_A": 0.036}, "notes_on_the_results": {"warnings": ["The Fermi level has reached r²SCAN's own conduction band, whose carriers hold it back, so the barriers are less sure. The edges are read just behind the relaxed atoms."]}, "run_times": ["structure search with the learned potential PET-MAD and D3 (146 atoms): 654 s on 16 vCPUs (AMD EPYC).", "r²SCAN+rVV10 potentials and edges of a bulk crystal in our DFT code (14 atoms): 8 s on 16 vCPUs (AMD EPYC).", "HSE06 band edges of a bulk crystal in our DFT code (14 atoms): 11 s on 16 vCPUs (Intel Xeon).", "r²SCAN+rVV10 relaxation of a slab in our DFT code, 3 runs (48 to 146 atoms): 59 to 651 s each on 16 vCPUs (AMD EPYC, Intel Xeon).", "r²SCAN+rVV10 single point of a slab in our DFT code (146 atoms): 302 s on 60 vCPUs (Intel Xeon).", "r²SCAN+rVV10 single point of a slab in our DFT code, 2 runs (48 to 98 atoms): 86 to 263 s each on 16 vCPUs (Intel Xeon)."]}